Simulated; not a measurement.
{"formula": "Cd3GeO5", "space_group": "P4/nmm", "property": "effective masses", "method": {"name": "r²SCAN without spin–orbit coupling or phonons, as the bare bands' conductivity masses, averaged over each edge's carriers at 300 K", "program": "The DFT code and BoltzTraP2 26.3.1"}, "notes": ["A carrier's mass is the harmonic mean over directions.", "The distance to the next band is the least at one k-point, among the states within 0.1 eV of the edge.", "The remaining notes are on the crystal's structure and ground state.", "The gap of an oxide of Zn, Cd, In or tetravalent Sn in r²SCAN is often half the real one."], "caution": "Some of these results are doubtful; see the notes after them.", "values": {"electron_mass_mₑ": 0.22, "electron_masses_by_direction_mₑ": {"in the ab plane": 0.22, "along c": 0.21}, "electron_density_of_states_mass_mₑ": 0.21, "effective_density_of_conduction_states_at_300_K_per_cm3": 2.5e+18, "conduction_bottom_at": "Γ", "distance_to_the_next_conduction_band_eV": 3.64, "hole_mass_mₑ": 1.8, "hole_masses_by_direction_mₑ": {"in the ab plane": 1.4, "along c": 3.4}, "hole_density_of_states_mass_mₑ": 3.0, "effective_density_of_valence_states_at_300_K_per_cm3": 1.3e+20, "valence_top_at": "Γ", "distance_to_the_next_valence_band_eV": 0.0}, "structure": {"origin_choice": 2, "cell": {"a": 6.916, "c": 5.127}, "sites": [["Cd", "2c", 0.25, 0.25, 0.4647], ["Cd", "4d", 0, 0, 0], ["Ge", "2b", 0.75, 0.25, 0.5], ["O", "2c", 0.25, 0.25, 0.881], ["O", "8i", 0.25, 0.5519, 0.2871]], "relaxed_in": "r²SCAN", "starting_structure": "a guess, made by putting other elements into another crystal's structure, and relaxing or resizing it with learned potentials"}, "ground_state": {"method": "r²SCAN", "program": "dft", "energy_above_hull_meV_per_atom": 22, "magnetic_order": "none"}, "notes_on_the_results": {"notes": ["Two bands meet at the valence top, to within 5 meV.", "The gap of these bands, 1.02 eV, is well under HSE06's with spin–orbit coupling, 1.95, so a light band's mass is probably too light."], "on_the_method": {"known_error": "These bands' gap is far from HSE06's, which our tests don't cover, and a light band's mass can then be off by a factor of two or more."}}, "run_times": {"this_property": ["r²SCAN single point with band energies (18 atoms, 48 k-points, bands at 30 k-points): 18 s on 4 vCPUs (Intel Xeon).", "r²SCAN single point with band energies, 5 runs (18 atoms, 48 k-points): from 10 s (bands at 65 k-points) to 28 s (bands at 320 k-points) on 16 vCPUs (Intel Xeon), summing to 1.8 min.", "BoltzTraP2, band interpolation and Boltzmann transport (18 atoms, 7 bands, 469 irreducible k-points): 11 s on 4 vCPUs (Intel Xeon).", "Together these used 30 vCPU-minutes."]}}